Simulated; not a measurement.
{"series": "The slip by 1/6[1 1 -2] on (1 1 1), in the glide set in zinc-blende ZnTe, by normal strain", "what_changes": "the normal strain", "about": "These values are gathered from the members' own records, and the series may have further members that aren't given here. A pair of members is compared in the methods that have both. The methods disagree on it if two put it in opposite orders, each by more than any stated margin, and it's otherwise too close to tell if one is within that margin. Signs are counted likewise. A percentage is null where the mean size is within the margin. Agreement between methods doesn't show that they're right.", "quantities": [{"quantity": "the highest energy on the straight path, in mJ/m²", "methods_and_checks": [{"for": ["−3% of normal strain", "+3% of normal strain"], "about": "r²SCAN relaxed a member in the DFT code, with plane waves and PAW, and any other functional is a single point on that structure, scaled to its own volume but for HSE06 and TASK. The strain lies along the normal, with the plane's lattice held. Every functional's energy is at r²SCAN's constant normal stress, and counts the work done against that, which is most of the strain's effect, so their agreement on it says little. The energy of slip hasn't been checked against measurements. The effect of strain or of carriers hasn't been checked against measurements."}, {"for": ["none"], "about": "r²SCAN relaxed a member in the DFT code, with plane waves and PAW, and any other functional is a single point on that structure, scaled to its own volume but for HSE06 and TASK. The energy of slip hasn't been checked against measurements."}], "members": [{"member": "−3% of normal strain", "r2SCAN": 712.0, "HSE06": 709.0, "PBEsol": 762.0, "LDA": 822.0}, {"member": "none", "r2SCAN": 616.0, "HSE06": 612.0, "PBEsol": 661.0, "LDA": 720.0}, {"member": "+3% of normal strain", "r2SCAN": 539.0, "HSE06": 534.0, "PBEsol": 579.0, "LDA": 637.0}], "agreement": {"margin": 5.0, "all methods": {"on_each_member's_sign": {"agree": 3, "disagree": 0}, "on_each_pair's_order": {"agree": 3, "disagree": 0}}, "HSE06 against r2SCAN": {"on_each_member's_sign": {"agree": 3, "disagree": 0}, "on_each_pair's_order": {"agree": 3, "disagree": 0}, "mean_difference": -4.0, "mean_absolute_difference_as_percent_of_the_mean_size": 0.6, "mean_absolute_difference_in_changes_between_members_as_percent_of_their_mean_size": 1.2}, "PBEsol against r2SCAN": {"on_each_member's_sign": {"agree": 3, "disagree": 0}, "on_each_pair's_order": {"agree": 3, "disagree": 0}, "mean_difference": 45.0, "mean_absolute_difference_as_percent_of_the_mean_size": 7.2, "mean_absolute_difference_in_changes_between_members_as_percent_of_their_mean_size": 5.8}, "LDA against r2SCAN": {"on_each_member's_sign": {"agree": 3, "disagree": 0}, "on_each_pair's_order": {"agree": 3, "disagree": 0}, "mean_difference": 104.0, "mean_absolute_difference_as_percent_of_the_mean_size": 16.7, "mean_absolute_difference_in_changes_between_members_as_percent_of_their_mean_size": 6.9}}}]}